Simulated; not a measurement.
{"formula": "Ag2MgF8", "space_group": "P2_1/c", "property": "effective masses", "method": {"name": "r²SCAN without spin–orbit coupling or phonons, as the bare bands' conductivity masses, averaged over each edge's carriers at 300 K", "program": "The DFT code and BoltzTraP2 26.3.1"}, "notes": ["A carrier's mass is the harmonic mean over directions.", "The distance to the next band is the least at one k-point, among the states within 0.1 eV of the edge.", "Values are capped at 50 mₑ. A heavier mass is only rough, and the interpolation's noise can make it far too light.", "Coordinates of k are in the reciprocal axes of the conventional cell.", "The remaining notes are on the crystal's structure and ground state.", "In our tests on oxides and fluorides of Cu or Ag that is beyond divalent, the gap in r²SCAN was typically 45 to 65% narrower than HSE06's, which may itself be too wide."], "caution": "Some of these results are doubtful; see the notes after them.", "values": {"electron_mass_mₑ": 1.9, "electron_masses_by_direction_mₑ": {"at 29° from [101]": 0.88, "at 10° from [10−1]": 2.5, "along b": "over 50"}, "electron_density_of_states_mass_mₑ": 5.5, "effective_density_of_conduction_states_at_300_K_per_cm3": 3.2e+20, "conduction_bottom_at": "zone-boundary point k = (0.5, 0, 0)", "distance_to_the_next_conduction_band_eV": 0.0, "hole_mass_mₑ": 3.7, "hole_masses_by_direction_mₑ": {"along b": 1.4, "at 25° from [101]": 16, "at 14° from [10−1]": "over 50"}, "hole_density_of_states_mass_mₑ": 14, "effective_density_of_valence_states_at_300_K_per_cm3": 1.3e+21, "valence_top_at": "near k = (0.47, 0.46, 0.09)", "distance_to_the_next_valence_band_eV": 0.0}, "structure": {"cell": {"a": 5.47, "b": 5.186, "c": 10.903, "beta": 108.99}, "sites": [["Ag", "4e", 0.3609, 0.2227, 0.3263], ["Mg", "2a", 0, 0, 0], ["F", "4e", 0.0601, 0.1381, 0.1795], ["F", "4e", 0.1585, 0.2013, 0.4425], ["F", "4e", 0.3334, 0.6908, 0.5306], ["F", "4e", 0.4389, 0.7305, 0.2871]], "relaxed_in": "r²SCAN", "starting_structure": "a guess, made by putting other elements into another crystal's structure, and relaxing or resizing it with learned potentials"}, "ground_state": {"method": "r²SCAN", "program": "dft", "energy_above_hull_meV_per_atom": 0, "magnetic_order": "none"}, "notes_on_the_results": {"notes": ["Electrons, whose edge lies at the zone-boundary point k = (0.5, 0, 0): 0.88 mₑ at 29° from [101], 2.50 at 10° from [10−1] and 150 along b, with a harmonic mean of 1.94. Their density-of-states mass, with all bands and valleys, is 5.47 mₑ. At the edge's own wavevector, the next band lies 0.02 eV higher. Among the states within 0.1 eV of the edge, that vertical distance falls to zero.", "Holes, whose edge lies at a point near k = (0.47, 0.46, 0.09): 1.36 mₑ along b, 15.6 at 25° from [101] and 170 at 14° from [10−1], with a harmonic mean of 3.72. Their density-of-states mass, with all bands and valleys, is 13.6 mₑ. At the edge's own wavevector, the next band lies 0.03 eV lower. Among the states within 0.1 eV of the edge, that vertical distance falls to zero.", "The gap of these bands, 1.59 eV, is well under HSE06's with spin–orbit coupling, 3.17, so their edges may be other states than the real ones, or have other shapes."], "on_the_method": {"known_error": "We have no test on bands as narrow as its holes', whose masses depend strongly on the functional, and whose real carriers often hop as small polarons."}}, "run_times": {"this_property": ["r²SCAN single point with band energies, 5 runs (22 atoms, 36 k-points): from 12 s (bands at 57 k-points) to 26 s (bands at 320 k-points) on 16 vCPUs (AMD EPYC), summing to 94 s.", "r²SCAN single point with band energies (22 atoms, 36 k-points, bands at 2 k-points): 13 s on 4 vCPUs (AMD EPYC).", "BoltzTraP2, band interpolation and Boltzmann transport (22 atoms, 12 bands, 547 irreducible k-points): 9 s on 4 vCPUs (AMD EPYC).", "Together these used 27 vCPU-minutes."]}}